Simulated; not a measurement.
{"series": "Local modes of H_i in SiGe, ordered as zinc blende (the real alloy is random), by charge", "what_changes": "the charge", "about": "These values are gathered from the members' own records, and the series may have further members that aren't given here. A pair of members is compared in the methods that have both. The methods disagree on it if two put it in opposite orders, each by more than any stated margin, and it's otherwise too close to tell if one is within that margin. Signs are counted likewise. A percentage is null where the mean size is within the margin. Agreement between methods doesn't show that they're right.", "quantities": [{"quantity": "the harmonic wavenumber of the highest local vibrational mode of the defect's light atoms and their neighbours, in cm⁻¹", "methods_and_checks": ["Plane-wave PAW DFT in VASP, by finite displacements, in cells of 64 to 224 sites. Each method relaxes the defect itself, on one fixed lattice. A mode counts as local only outside the host's phonon bands, so a defect with none may still vibrate faster than one whose mode lies in a gap between them. Another method's value is for the mode that is highest in r²SCAN, though it may not be that method's own highest. It's r²SCAN's value times their ratio, which may be from a smaller cell or fewer k-points. A small v is a vacancy. For modes of H, r²SCAN passed a check against 43 measured lines, mostly stretches, in Si, Ge, III–V and II–VI compounds and oxides. Taking the anharmonic fundamental where one is given, it was 3.3% off on average and 12% at worst, and its changes between defects in one host were 15% off, with the right sign in all 61 that were over 3%. Ten of those stretches have only a harmonic value, which was 5% too high on average. With the same anharmonic shifts, HSE06 was about 4% off (mostly too high), PBEsol 6% (mostly too low) and RPBE 3%."], "members": [{"member": "-1", "note": "In r²SCAN it lies 245% above the host's phonon bands. The light atom with the largest share is H (98%), which is nearest to Si at 1.61 Å.", "r²SCAN": 1434.0, "HSE06": 1390.0, "PBEsol": 1268.0, "RPBE": 1333.0}, {"member": "+1", "note": "In r²SCAN it lies 395% above the host's phonon bands. The light atom with the largest share is H (99%), which is nearest to Si at 1.56 Å and Ge at 1.67 Å.", "r²SCAN": 2060.0, "HSE06": 2068.0, "PBEsol": 1958.0, "RPBE": 2004.0}], "agreement": {"margin": 10.0, "all methods": {"on_each_member's_sign": {"agree": 2, "disagree": 0}, "on_each_pair's_order": {"agree": 1, "disagree": 0}}, "HSE06 against r²SCAN": {"on_each_member's_sign": {"agree": 2, "disagree": 0}, "on_each_pair's_order": {"agree": 1, "disagree": 0}, "mean_difference": -18.0, "mean_absolute_difference_as_percent_of_the_mean_size": 1.5, "mean_absolute_difference_in_changes_between_members_as_percent_of_their_mean_size": 8.3}, "PBEsol against r²SCAN": {"on_each_member's_sign": {"agree": 2, "disagree": 0}, "on_each_pair's_order": {"agree": 1, "disagree": 0}, "mean_difference": -134.0, "mean_absolute_difference_as_percent_of_the_mean_size": 7.7, "mean_absolute_difference_in_changes_between_members_as_percent_of_their_mean_size": 10.2}, "RPBE against r²SCAN": {"on_each_member's_sign": {"agree": 2, "disagree": 0}, "on_each_pair's_order": {"agree": 1, "disagree": 0}, "mean_difference": -78.5, "mean_absolute_difference_as_percent_of_the_mean_size": 4.5, "mean_absolute_difference_in_changes_between_members_as_percent_of_their_mean_size": 7.2}}}]}